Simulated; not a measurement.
{"formula": "MgWNi6", "space_group": "P4/mmm", "property": "orbital make-up of the electronic states", "method": {"name": "r²SCAN, with Löwdin's projections of the states", "program": "our DFT code", "known_error": "In our tests on 61 crystals, our DFT code and VASP agreed within 0.05 eV on a centre and 1 point on a share nine times in ten, but another choice of orbitals often changes a share by 10 to 60% of itself, and typically moves a centre by 0.1 eV, or by 0.3 for an early metal's d and 0.7 for a metal's p."}, "notes": ["Our DFT code projects the states on free atoms' orbitals, made orthogonal by Löwdin's method, and our own script averages over energy, so counts and shares are approximate.", "A shell's centre is the mean energy of the middle 80% of its filled states, over all its element's atoms, and its marks are the means around their 10% and 90% points. Its count includes its share of the bonds, so a formally empty shell has one too.", "Energies are from the Fermi level, and states are counted down to −12 eV, or −17 for W 5d. A shell may have gaps between its marks, so its centre is a mean and needn't be a level. Weight in a distant band can pull a mark far out, and the centre too.", "Densities of states are of both spins, and are converged to about 5%, except beside narrow peaks and in dips. Those at the Fermi level are averaged over about 0.1 eV, so beside a steep edge they take in its tail.", "The rest of the states lies in shells that aren't named, such as most elements' outer s, or in no orbital, as between the atoms. Most metals' empty p shells aren't projected on, so their neighbours' counts and shares take in part of that weight.", "These states are calculated without spin–orbit coupling, which would split W 5d."], "values": {"filled_shells": {"W 5d": {"electrons_per_atom": 5.1, "centre_eV": -4.21, "lower_mark_eV": -5.9, "upper_mark_eV": -1.7}, "Ni 3d": {"electrons_per_atom": 8.9, "centre_eV": -2.37, "lower_mark_eV": -4.3, "upper_mark_eV": -1.0}}, "states_at_the_fermi_level_per_eV_per_atom": 0.17, "mean_states_per_eV_per_atom_in_ranges_from_the_fermi_level": {"−1.5 to 0 eV": 1.17, "−0.3 to 0 eV": 0.089, "0 to 0.3 eV": 0.72, "0 to 1.5 eV": 0.77}, "shares_at_the_fermi_level_percent": {"Ni 3d": 51, "W 5d": 30, "the rest": 19}, "states_at_the_fermi_level_per_eV_per_atom_of_its_element": {"W 5d": 0.41, "Ni 3d": 0.12}}, "structure": {"cell": {"a": 3.604, "c": 7.153}, "sites": [["Mg", "1a", 0, 0, 0], ["W", "1b", 0, 0, 0.5], ["Ni", "1c", 0.5, 0.5, 0], ["Ni", "1d", 0.5, 0.5, 0.5], ["Ni", "4i", 0, 0.5, 0.2588]], "relaxed_in": "r²SCAN", "starting_structure": "a guess, made by putting other elements into a structure that a learned potential had relaxed, and scaling its cell"}, "ground_state": {"method": "r²SCAN", "program": "our DFT code", "energy_above_hull_meV_per_atom": 6, "magnetic_order": "none"}, "notes_on_the_results": {"notes": ["Within 1.5 eV of the Fermi level the density of states, per eV and atom and averaged over about 0.1 eV, is highest (2.55) at the lower end of that range. Within 1.5 eV of the Fermi level it is lowest (0.083) at −0.15 eV."]}, "run_times": {"this_property": ["Our DFT code, r²SCAN single point with density of states (8 atoms, 500 k-points, 2,916-point k-mesh for the density of states): 76 s on 4 vCPUs (Intel Xeon)."]}}